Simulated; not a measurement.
{"property": "local vibrational modes of a defect", "host": "β-Si₃N₄", "formula": "Si3N4", "defect": "P on a site of Si paired with P on a site of Si", "symbol": "P_Si–P_Si", "charge": "0", "space_group_of_the_host": "P6_3/m", "series": ["Local modes of P on a site of Si paired with another defect, in β-Si₃N₄", "Local modes of P_Si–P_Si in β-Si₃N₄, by charge", "Local modes of P_Si–P_Si(0) across hosts"], "method": "Every value is calculated by DFT, and not measured, in the plane-wave PAW program VASP 6.6.1, and is in the meta-GGA r²SCAN unless it's under another method's name. The cell has 84 sites, on the lattice of r²SCAN in our DFT code, with one mean-value k-point, a cutoff of 500 eV and the PAW files N_GW_new, P_GW and Si. Each run began with a rough one in PBEsol. The form and spin that it starts from were the lowest at this charge in HSE06, in a search of many sites, shapes and spins in our DFT code, on an earlier build, in which this charge is stable for some Fermi levels. That leaves out states whose carrier spreads into the host's bands. Such a search misses a lower form in about 4% of cases. r²SCAN relaxed that start, and moved the light atom (P#1) by ±0.02 Å along three axes. The other force constants began as the perfect supercell's in r²SCAN, with guessed springs for new bonds. Those that a local mode needs were then calculated, by further moves along it, until at least 95% of it lay along calculated moves. That analysis is by our own code. To compare methods, the screened hybrid HSE06 and the GGAs PBEsol and RPBE were each set to relax the defect in that cell, and to move it there along the highest of those modes, up to three (only the highest of a degenerate set), allowing for a small change in their shape. All keep that one lattice. Each method's own would change its values. There is no dispersion term, spin–orbit coupling, temperature or zero-point expansion of the lattice.", "lab_check": "For modes of heavier atoms, r²SCAN passed a check against 45 measured lines in semiconductors, with none in an oxide. It found no mode for one. Its harmonic values of the rest were 2.0% off on average and 9% at worst, and its changes between defects in one host were 8% off, with the right sign in 269 of the 270 that were over 3%. HSE06 was about 2% off, and PBEsol and RPBE 3 to 4% too low. Over both H and heavier atoms, 45 isotope shifts were 4.6% off. Most of the measured lines were read in abstracts, reviews and tables, and no mode in a gap of the host's bands was among them.", "known_error": "In 95 defects in oxides, nitrides and other crystals with wide gaps, a cell of about twice this size changed local modes by 0.5% on average and 2.6% at most, but for one that relaxed otherwise. A 2×2×2 k-mesh changed those of about 120 defects by 0.2% on average and 3% at most. Harder PAW files at 950 eV changed 115 defects' modes by 0.5% on average and 7% at most. Moving every atom changed three defects' by at most 0.2%. A mode near a band's edge can count as local in one cell and not in another, and one can be missed if it's weakly localised, above all in a gap, or if it lies mostly on a displaced neighbour. Under 1,000 cm⁻¹ HSE06's values, which come from its forces, are now and then rough. ", "definitions": "A local mode here lies outside the perfect crystal's phonon bands (over 1% above their top, or in a gap and 2.5% clear of them), and has at least 30% of its kinetic energy on the light atoms and their neighbours. The defect's other atoms may have modes of their own, which are given apart, and only where they were calculated and lie over 2% above the bands. The point group is that of the atoms within about 3 Å of the defect, to 0.05 Å. Modes that it makes degenerate are given as one, at their mean, since the cell's shape and its k-points can split them, and can lower the point group too. Wavenumbers are harmonic unless they're called anharmonic, and are for each element's commonest isotope. Whether a mode shows in infrared absorption or Raman scattering isn't calculated. A light atom's force constants and own wavenumbers are with every other atom held, along its three principal axes, and aren't lines of a spectrum. Its quartiles are those of the wavenumbers among which its kinetic energy along that axis is shared once all atoms move. Inside the host's bands these are rough, since they rest mostly on the perfect crystal's force constants, and are no sharp lines. A small v is a vacancy.", "structure_in_r²SCAN": {"shape": "One P lies between the sites, with 3 N at 1.72 to 1.78 Å. One P lies on a 4-fold site of Si, with 4 N at 1.54 to 1.70 Å. A 4-fold site of Si is empty, 1.42 Å from the P and 2.96 Å from the P. Those two atoms are 4.32 Å apart.", "point_group": "Cs", "atoms_Å": {"P#1": "0.000 0.000 0.000", "N#2": "0.098 1.537 0.000", "N#3": "1.520 -0.751 -0.001", "N#4": "-0.760 -0.597 -1.396", "N#5": "-0.763 -0.592 1.400", "P#6": "2.993 3.111 -0.001", "Si#7": "-1.145 2.653 0.000"}, "largest_force_left_eV/Å": 0.009}, "electrons_in_r²SCAN": {"net_spin_μB": 0, "least_gap_within_one_spin_at_the_k_point_eV": 4.14, "energies_of_other_net_spins_above_it_unrelaxed_eV": {"2 μB": 3.64}}, "top_of_the_host's_phonon_bands_in_r²SCAN": "1121 cm⁻¹, from the force constants of a perfect cell of 168 sites. Those lack the long-range field of the longest longitudinal optical waves, which may lie higher, or in a gap. Without that field a gap among the optical bands can also close, and a mode in it then isn't listed.", "local_modes": [{"r²SCAN_wavenumber_cm⁻¹": 1263, "degeneracy": 1, "lies": "13% above the host's phonon bands", "motion": "It mainly stretches N#2–P#1.", "shares_of_its_kinetic_energy": {"N#2": 0.74, "P#1": 0.18, "Si#7": 0.03}, "moves_for_a_longest_of_1": {"P#1": "0.00 -0.33 0.00", "N#2": "-0.22 0.97 0.00", "N#3": "0.05 -0.03 0.00", "Si#7": "0.10 -0.09 0.00"}, "changes_of_bonds_with_those_moves": {"P#1–N#2": 1.29}, "isotopes_in_r²SCAN": [{"change": "¹⁵N in place of ¹⁴N at N#2", "wavenumber_cm⁻¹": 1232, "shift_cm⁻¹": -31.1}], "by_method_cm⁻¹": {"r²SCAN": 1263, "HSE06": 1273, "PBEsol": 1235, "RPBE": 1232}, "methods'_range_as_%_of_their_mean": 3.3}, {"r²SCAN_wavenumber_cm⁻¹": 832, "degeneracy": 1, "lies": "in the gap between the host's phonon bands, from 735 to 854 cm⁻¹", "motion": "It's mostly a motion of other atoms, with under a tenth of its kinetic energy on P#1.", "shares_of_its_kinetic_energy": {"N#4": 0.27, "N#5": 0.25, "N#3": 0.11, "P#1": 0.02}, "moves_for_a_longest_of_1": {"P#1": "0.20 0.03 0.01", "N#2": "0.11 0.00 0.00", "N#3": "-0.54 0.34 0.03", "N#4": "-0.08 -0.09 -0.99", "N#5": "-0.12 -0.12 0.96"}, "changes_of_bonds_with_those_moves": {"P#1–N#3": -0.8, "P#1–N#4": 0.98, "P#1–N#5": 0.98}, "by_method_cm⁻¹": {"r²SCAN": 832, "HSE06": 843, "PBEsol": 831, "RPBE": 833}, "methods'_range_as_%_of_their_mean": 1.4}, {"r²SCAN_wavenumber_cm⁻¹": 807, "degeneracy": 1, "lies": "in the gap between the host's phonon bands, from 735 to 854 cm⁻¹", "shares_of_its_kinetic_energy": {"N#5": 0.32, "N#4": 0.3, "P#1": 0.12}, "moves_for_a_longest_of_1": {"P#1": "0.01 -0.02 -0.41", "N#3": "-0.01 0.01 -0.06", "N#4": "-0.12 -0.05 0.96", "N#5": "0.08 0.05 1.00"}, "changes_of_bonds_with_those_moves": {"P#1–N#4": -1.06, "P#1–N#5": 1.1}, "by_method_cm⁻¹": {"r²SCAN": 807, "HSE06": 817, "PBEsol": 807, "RPBE": 810}, "methods'_range_as_%_of_their_mean": 1.3}, {"r²SCAN_wavenumber_cm⁻¹": 796, "degeneracy": 1, "lies": "in the gap between the host's phonon bands, from 735 to 854 cm⁻¹", "shares_of_its_kinetic_energy": {"N#2": 0.27, "Si#7": 0.26, "P#1": 0.14, "N#3": 0.04, "N#4": 0.03, "N#5": 0.03}, "moves_for_a_longest_of_1": {"P#1": "-0.08 -0.47 0.01", "N#2": "1.00 0.03 0.00", "N#3": "0.36 0.03 0.00", "N#4": "-0.29 -0.09 -0.14", "N#5": "-0.31 -0.09 0.06", "P#6": "0.05 -0.03 0.00", "Si#7": "-0.54 0.41 0.00"}, "changes_of_bonds_with_those_moves": {"P#1–N#2": 0.57, "P#1–N#3": 0.17}}], "light_atoms_in_r²SCAN": [{"atom": "P#1", "neighbours_Å": {"N#2": 1.54, "N#3": 1.695, "N#4": 1.698, "N#5": 1.7}, "principal_axes": [{"axis": "-0.02 -1.00 -0.01", "force_constant_eV/Å²": 63.8, "own_wavenumber_cm⁻¹": 748, "quartiles_cm⁻¹": [310, 570, 960]}, {"axis": "0.02 -0.01 1.00", "force_constant_eV/Å²": 39.8, "own_wavenumber_cm⁻¹": 591, "quartiles_cm⁻¹": [370, 520, 700]}, {"axis": "1.00 -0.02 -0.02", "force_constant_eV/Å²": 36.1, "own_wavenumber_cm⁻¹": 563, "quartiles_cm⁻¹": [350, 490, 670]}]}], "bonds_by_method_Å": {"P#1–N#2": {"r²SCAN": 1.54, "HSE06": 1.54, "PBEsol": 1.55, "RPBE": 1.552}}, "host_crystal": {"primitive_cell_Å": ["0.0000 0.0000 -2.9061", "3.8027 -6.5865 0.0000", "-7.6055 0.0000 0.0000"], "supercell_matrices": {"84 sites": [[2, 1, 0], [2, -1, -1], [-2, 0, -1]]}}, "run_times": ["r²SCAN relaxation, force constants and local modes, in VASP, in the small cell (84 atoms): 1,383 s on 16 vCPUs (AMD EPYC).", "HSE06 relaxation and displacements, in VASP, in the small cell (84 atoms): 1,532 s on 16 vCPUs (AMD EPYC).", "PBEsol relaxation and displacements, in VASP, in the small cell (84 atoms): 304 s on 16 vCPUs (AMD EPYC).", "RPBE relaxation and displacements, in VASP, in the small cell (84 atoms): 445 s on 16 vCPUs (AMD EPYC).", "r²SCAN single point at another spin, in VASP, in the small cell (84 atoms): 146 s on 16 vCPUs (AMD EPYC)."]}